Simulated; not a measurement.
{"formula": "Cs4HgP2S8", "space_group": "P-1", "property": "effective masses", "method": {"name": "r²SCAN+rVV10 without spin–orbit coupling or phonons, as the bare bands' conductivity masses, averaged over each edge's carriers at 300 K", "program": "The DFT code and BoltzTraP2 26.3.1", "known_error": "In our tests against HSE06 with spin–orbit coupling, r²SCAN's mean masses were 8% off for the electrons of 12 semiconductors and 13% off for the holes of nine, which were mostly too light."}, "notes": ["A carrier's mass is the harmonic mean over directions.", "The distance to the next band is the least at one k-point, among the states within 0.1 eV of the edge.", "Spin–orbit coupling on its heavy atoms can change the masses markedly.", "Coordinates of k are in the reciprocal axes of the conventional cell.", "The remaining notes are on the crystal's structure and ground state.", "The gap in r²SCAN+rVV10 is typically 20 to 30% too narrow, by our tests."], "structure": {"cell": {"a": 6.888, "b": 7.074, "c": 9.521, "alpha": 98.54, "beta": 92.18, "gamma": 92.1}, "sites": [["Cs", "2i", 0.1957, 0.2586, 0.4723], ["Cs", "2i", 0.3775, 0.6805, 0.1628], ["Hg", "1a", 0, 0, 0], ["P", "2i", 0.2939, 0.7854, 0.7427], ["S", "2i", 0.1276, 0.5791, 0.8117], ["S", "2i", 0.1471, 0.0509, 0.789], ["S", "2i", 0.3057, 0.7631, 0.5286], ["S", "2i", 0.4413, 0.1854, 0.1572]], "relaxed_in": "r²SCAN+rVV10", "starting_structure": "a guess, made by putting other elements into another crystal's structure, and relaxing or resizing it with learned potentials"}, "values": {"electron_mass_mₑ": 1.7, "electron_masses_by_direction_mₑ": {"at 21° from a": 1.1, "at 25° from [110]": 1.6, "at 13° from the normal to the ab plane": 6.3}, "electron_density_of_states_mass_mₑ": 2.4, "effective_density_of_conduction_states_at_300_K_per_cm3": 9.1e+19, "conduction_bottom_at": "zone-boundary point k = (0.5, 0, −0.5)", "distance_to_the_next_conduction_band_eV": 0.02, "hole_mass_mₑ": 2.7, "hole_masses_by_direction_mₑ": {"at 11° from [110]": 1.7, "at 10° from [1−10]": 2.7, "at 7° from c": 5.9}, "hole_density_of_states_mass_mₑ": 4.0, "effective_density_of_valence_states_at_300_K_per_cm3": 2e+20, "valence_top_at": "zone-boundary point k = (0.5, 0, −0.5)", "distance_to_the_next_valence_band_eV": 0.03}, "ground_state": {"method": "r²SCAN+rVV10", "program": "dft", "energy_above_hull_meV_per_atom": 0, "magnetic_order": "none"}, "run_times": {"this_property": ["r²SCAN+rVV10 single point with band energies, 5 runs (15 atoms, 24 k-points): from 10 s (bands at 61 k-points) to 23 s (bands at 320 k-points) on 16 vCPUs, summing to 84 s.", "r²SCAN+rVV10 single point with band energies (15 atoms, 24 k-points, bands at 1 k-point): 18 s on 4 vCPUs (Intel Xeon).", "BoltzTraP2, band interpolation and Boltzmann transport (15 atoms, 8 bands, 574 irreducible k-points): 6 s on 4 vCPUs (Intel Xeon).", "Together these used 24 vCPU-minutes."]}}